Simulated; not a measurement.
{"formula": "BaNi4Au8", "space_group": "I4/mmm", "property": "magnetic ground state among collinear orders", "method": {"name": "r²SCAN", "program": "dft", "known_error": "On metals of V to Ni other than oxides and halides in our tests, it told rightly whether a magnet has a net moment or is an antiferromagnet in 82 of 96, made strong magnets' net moments 14% too large on average, and gave moments to 13 of 22 that have no magnetic order. Its competing phases and elements may have used any of our builds. Put on one zero, their energies agreed within 0.13 meV per atom in nine of ten, but about one magnetic run in fifty ended in another state."}, "notes": ["The moments are spins alone, and a site's is that within a sphere whose radius is about 0.4 of its atom's shortest bond.", "The values with spin–orbit coupling rest on a further run, with no atom moved and the spins started along c. All the others leave it out.", "Plain r²SCAN's moments in the antiferromagnetic metals that we tested were about right where the measured ones are large, but 1 to 2 μB too high where those are about 2 μB or less. Plain r²SCAN also gives moments, small or large, to many metals that have no magnetic order."], "caution": "Some of these results are doubtful; see the notes after them.", "values": {"magnetic_order": "antiferromagnetic", "kind_of_order_is_decided_in_this_method": false, "net_moment_μB_per_formula_unit": 0.0, "site_moments_μB": {"Ni": [0.71, -0.71]}, "with_spin_orbit": {"sizes_of_spin_moments_μB": {"Ni": 0.7}}, "without_it_on_the_same_k_points": {"sizes_of_spin_moments_μB": {"Ni": 0.7}}, "list_of_orders": [{"order": "the ground state's order (spins opposed in none of the Ni–Ni pairs at 2.63 Å and half at 4.60 Å)", "energy_meV_per_magnetic_atom": -2.1}, {"order": "parallel spins", "energy_meV_per_magnetic_atom": 0}, {"order": "spins opposed in none of the Ni–Ni pairs at 2.63 Å and all at 4.60 Å", "energy_meV_per_magnetic_atom": 0.3}, {"order": "spins opposed in half of the Ni–Ni pairs at 2.63 Å and half at 4.60 Å", "energy_meV_per_magnetic_atom": 10.0}, {"order": "spins opposed in all of the Ni–Ni pairs at 2.63 Å and none at 4.60 Å", "energy_meV_per_magnetic_atom": 16.2}]}, "structure": {"cell": {"a": 9.175, "c": 5.282}, "sites": [["Ba", "2a", 0, 0, 0], ["Ni", "8f", 0.25, 0.25, 0.25], ["Au", "8i", 0.3414, 0, 0], ["Au", "8j", 0.2737, 0.5, 0]], "relaxed_in": "r²SCAN", "starting_structure": "a guess, made by putting other elements into a known structure and scaling its cell"}, "ground_state": {"method": "r²SCAN", "program": "dft", "energy_above_hull_meV_per_atom": 114}, "notes_on_the_results": {"notes": ["By their coarse meshes of k-points, the list's energies can be several meV off.", "The magnetic order is undecided, since the lowest states are too close to rank with confidence. One of them has a net moment of 2.7 μB per formula unit, and the values are for another. Spins are parallel out to 2.64 Å, and opposed in half of the Ni–Ni pairs at 4.59 Å and in 2/5 at 5.29 Å. The spins form alternating (100) layers, 4.6 Å apart.", "This is the lowest state found from 12 collinear starts. The list's distances and energies, per Ni, are from rougher runs with fewer k-points, on the structure relaxed from parallel spins. With the two compared states relaxed and with the full k-points, this state lies 3.6 meV per Ni below parallel spins. The list leaves out further states, from +15.2 up."]}}